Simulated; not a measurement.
{"formula": "Rb4LuSbCl12", "space_group": "P4/mmm", "property": "orbital make-up of the electronic states", "method": {"name": "r²SCAN+rVV10, with Löwdin's projections of the states", "program": "our DFT code", "known_error": "In our tests on 61 crystals, our DFT code and VASP agreed within 0.05 eV on a centre and 1 point on a share nine times in ten, but another choice of orbitals often changes a share by 10 to 60% of itself, and typically moves a centre by 0.1 eV, or by 0.3 for an early metal's d and 0.7 for a metal's p."}, "notes": ["Our DFT code projects the states on free atoms' orbitals, made orthogonal by Löwdin's method, and our own script averages over energy, so counts and shares are approximate.", "A shell's centre is the mean energy of the middle 80% of its filled states, over all its element's atoms, and its marks are the means around their 10% and 90% points. Its count includes its share of the bonds, so a formally empty shell has one too.", "Energies are from the valence-band top, and states are counted down to −12 eV, or −17 for Rb 4p, Lu 5d, Sb 5s, Sb 5p and Cl 3p. A shell may have gaps between its marks, so its centre is a mean and needn't be a level. Weight in a distant band can pull a mark far out, and the centre too.", "The shares of the highest filled and the lowest empty state are means over any states that are degenerate with them. Those within 0.3 eV can differ, since a flatter band nearby can outweigh that state.", "The rest of the states lies in shells that aren't named, such as most elements' outer s, or in no orbital, as between the atoms. Most metals' empty p shells aren't projected on, so their neighbours' counts and shares take in part of that weight.", "The d shell of Lu is wide enough to take in part of the neighbours' states, so its weight in the filled states can be too high.", "r²SCAN puts Lu's filled 4f levels too high, so their centre is too shallow.", "These states are calculated without spin–orbit coupling, which would split Lu 4f, Rb 4p and Sb 5p.", "The remaining notes are on the crystal's structure and ground state.", "The gap of a halide in r²SCAN+rVV10 is typically 25 to 35% too narrow, by our tests."], "values": {"filled_shells": {"Rb 4p": {"electrons_per_atom": 6.0, "centre_eV": -8.89, "lower_mark_eV": -9.0, "upper_mark_eV": -8.8}, "Lu 5d": {"electrons_per_atom": 1.8, "centre_eV": null, "lower_mark_eV": null, "upper_mark_eV": -1.3}, "Lu 4f": {"electrons_per_atom": 14.0, "centre_eV": -2.25, "lower_mark_eV": -2.3, "upper_mark_eV": -2.0}, "Sb 5s": {"electrons_per_atom": 1.3, "centre_eV": -10.99, "lower_mark_eV": -16.4, "upper_mark_eV": -8.7}, "Sb 5p": {"electrons_per_atom": 2.2, "centre_eV": null, "lower_mark_eV": null, "upper_mark_eV": -4.9}, "Cl 3p": {"electrons_per_atom": 5.5, "centre_eV": -1.71, "lower_mark_eV": -3.7, "upper_mark_eV": -0.4}}, "shares_within_0.3_eV_of_the_valence_band_top_percent": {"Cl 3p": 97, "Lu 4f": 2, "the rest": 1}, "shares_within_0.3_eV_of_the_conduction_band_bottom_percent": {"Cl 3p": 63, "Sb 5s": 33, "the rest": 4}, "shares_of_the_highest_filled_state_percent": {"Cl 3p": 100}, "shares_of_the_lowest_empty_state_percent": {"Cl 3p": 61, "Sb 5s": 33, "the rest": 6}}, "structure": {"cell": {"a": 7.188, "c": 9.896}, "sites": [["Rb", "4i", 0, 0.5, 0.2262], ["Lu", "1a", 0, 0, 0], ["Sb", "1d", 0.5, 0.5, 0.5], ["Cl", "2g", 0, 0, 0.2605], ["Cl", "2h", 0.5, 0.5, 0.2591], ["Cl", "4j", 0.252, 0.252, 0], ["Cl", "4k", 0.2642, 0.2642, 0.5]], "relaxed_in": "r²SCAN+rVV10", "starting_structure": "a guess, made by putting other elements into another crystal's structure, and relaxing or resizing it with learned potentials"}, "ground_state": {"method": "r²SCAN+rVV10", "program": "our DFT code", "energy_above_hull_meV_per_atom": 0, "magnetic_order": "none"}, "notes_on_the_results": {"notes": ["Part of Lu 5d lies far down, among the s bands, which pull its lower mark down to −13.3 eV, and can pull its centre too, which comes out at −3.80 eV, so neither is given as a value.", "Part of Sb 5p lies far down, among the s bands, which pull its lower mark down to −15.2 eV, and can pull its centre too, which comes out at −7.95 eV, so neither is given as a value.", "The highest energy at which Rb 4p holds most of the states is −8.73 eV, with no empty range between that and the next filled states."]}, "run_times": {"this_property": ["Our DFT code, r²SCAN+rVV10 single point with density of states (18 atoms, 48 k-points, 384-point k-mesh for the density of states): 19 s on 16 vCPUs (AMD EPYC)."]}}